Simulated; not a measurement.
{"reaction": "WH2Cp2 + HI → WH2CpI + CpH", "what": "Protolysis in the gas: the I of HI takes the place of Cp on W, and that leaves with its H.", "abbreviations": {"CpH": "cyclopentadiene, C5H6", "Cp": "cyclopentadienyl, C5H5"}, "about": "One reaction of two uncharged molecules in the gas. The first is a precursor for atomic layer or chemical vapour deposition, a fragment of one or the product of its earlier exchanges, and the other a co-reactant, etchant, by-product or radical that it may meet. Such reactions run where doses overlap, and are only analogues of those on a surface. The reaction was listed by rule, so the same pair may react faster in another way, and its molecules may never have been made. Each is taken as a monomer, though some, such as BH3 and many of Al's, dimerise. Formulas show which atoms are joined, and no multiple bonds.", "method": {"program": "PySCF 2.15.1, in Gaussian basis sets with density fitting. Elements beyond Kr have scalar-relativistic core potentials, and lighter ones no relativity.", "search": "The learned potential OrbMol-v2 searched each molecule's shapes, conformers and spins. It sought the path from random guesses with the bonds half made, and by drawing the free molecules together, and followed each saddle down on both sides. Isomers of one complex are taken to interconvert freely.", "structures": "The lowest few forms of each molecule and the lowest path's saddles were relaxed in ωB97X-D3(BJ), in def2-TZVP with def2-SVP on C and H. So were that path's intermediates, and the reactants' complex and the deepest one where the potential binds them by over 34 kJ/mol, in one whole spin. That functional also gave the harmonic vibrations (by finite differences), the dipoles, the Mayer bond orders and the Hirshfeld charges, whose free atoms are spherical, spin-restricted Hartree–Fock ones.", "energies": "Single points on those structures in def2-TZVPD, with no counterpoise correction. ωB97M-V is the main method, and each molecule has the spin that is lowest in it. Open shells are unrestricted, and so is a singlet saddle, pair's complex or molecule with a partly filled d shell, where ωB97X-D3(BJ) finds that lower. Those states were tested for stability only in that functional, from which the others start. The d⁰ molecules of Cr, Ru and Os were tested too, unless a doubt says otherwise, but are taken as open shells only where all four functionals prefer that by 8 kJ/mol or more, since exact exchange favours it. Other singlet molecules are restricted and untested. r²SCAN has no exact exchange, and usually puts barriers too low. Spin–orbit coupling is left out, but for the levels of free O, OH and halogen atoms, which are from separate first-order PBE0 runs in our DFT code.", "thermal_terms": "Ideal gases at 1 bar, of rigid rotors with unscaled harmonic vibrations, each in one conformer. The entropy of modes under about 100 cm⁻¹ is damped by Grimme's formula. All the methods share these terms.", "rates": "Transition-state theory from the free reactants over each saddle, with Eckart's tunnelling. That is in series with their meeting, as hard spheres 5 Å across, and with the products' parting, by detailed balance with such a meeting (or for a single product, with its falling apart at kT/h). They're forward rates, in the limit of high pressure, with any complex in a steady state. An error of 10 kJ/mol changes one eightfold at 300 °C. The shared entropies' error can be tenfold too, and isn't in the spread."}, "known_errors": ["Against measurements on small molecules, ωB97M-V missed three of our five marks. Its reaction enthalpies are off by 7 kJ/mol on average (8%) in 27 cases with no transition metal, which passed, and by 20 (24%) in 14 with one, which missed. Its 16 rates of abstraction are off threefold on average, which passed. Its 12 other rates are off twentyfold, and their changes between like cases by 106%, which missed. The worst are its only two of transition metals: Ti(NMe2)4 with NH3 is ten million times too slow, for no known reason, and Fe(CO)4 with H2, which changes spin, 20,000 times too fast. Its 20 activation energies are off by 7 kJ/mol (42%), which missed. In that order CCSD(T), which lacks that Ti case, is off by 6%, 16%, elevenfold, eightfold and 21%. Four more cases have no calculated rate. Nearly all the rates are of silanes and germanes, and none is of Mo, W, Ru, Rh or Ir, nor of an exchange between centres, a silylation, an addition to an oxo or a transfer of O.", "In 47 random cases with a rate, most of them small, a separate search from other random starts gave one over ten times higher in 1 (2%), by 300,000 times, and over ten times lower in 2.", "DFT refines only the potential's lowest saddle for a stage, unless that fails. "], "molecules": {"WH2Cp2": {"spin": "singlet", "reacting_bonds": ["W–C 2.22 Å, order 0.55; summed over that group's 5 donor atoms, 2.46"], "charges_e": ["W +0.17"], "dipole_D": 1.55, "symmetry_number": 2}, "HI": {"spin": "singlet", "reacting_bonds": ["H–I 1.61 Å, order 0.99"], "dipole_D": 0.51, "symmetry_number": 1}, "WH2CpI": {"spin": "singlet", "reacting_bonds": ["W–I 2.57 Å, order 1.15"], "charges_e": ["W +0.22"], "dipole_D": 2.96, "symmetry_number": 1}, "CpH": {"spin": "singlet", "reacting_bonds": ["H–C 1.11 Å, order 0.92"], "dipole_D": 0.49, "symmetry_number": 2}}, "reaction_enthalpy_at_298_K_kJ_mol": {"ωB97M-V": 133.6, "PW6B95-D3(BJ)": 134.4, "PBE0-D3(BJ)": 130.4, "r²SCAN-D4": 121.1, "range": "13.3 kJ/mol, 10% of their mean size", "signs": "agree"}, "of_which_zero_point_kJ_mol": 5.5, "reaction_entropy_at_298_K_J_mol_K": 54.8, "ωB97M-V_reaction_free_energy_at_1_bar_kJ_mol": {"100 °C": 113.4, "200 °C": 108.3, "300 °C": 103.4, "400 °C": 98.7}, "paths": [{"whole_spin": "singlet", "tries": 312, "path": "The lowest found. A lower one may exist.", "stages": [{"saddle_between": "the reactants' complex and the products' complex, by descents on the potential, whose saddle is like this one", "imaginary_mode_cm-1": "336i", "enthalpy_over_the_free_reactants_at_298_K_kJ_mol": {"ωB97M-V": 89.3, "PW6B95-D3(BJ)": 78.9, "PBE0-D3(BJ)": 70.3, "r²SCAN-D4": 68.2, "range": "21.1 kJ/mol, 28% of their mean size", "signs": "agree"}, "of_which_zero_point_kJ_mol": 15.5, "entropy_at_298_K_J_mol_K": -139.8, "parting": ["W–C 2.17 Å, order 0.75; summed over that group's 5 donor atoms, 2.54", "H–I 2.52 Å, order 0.14"], "forming": ["W–I 3.79 Å, order 0.30", "H–C 1.14 Å, order 0.80"], "other_bonds_between_the_two": ["W–H 2.35 Å, order 0.14"], "charge_on_the_first_reactants_atoms_e": 0.57, "structure_Å": "W 0.00 0.00 0.00; C 1.04 1.09 -1.72; H 1.62 2.00 -1.57; C -0.35 1.03 -2.05; H -1.05 1.87 -2.14; C -0.70 -0.33 -2.22; H -1.71 -0.70 -2.40; C 0.45 -1.12 -1.98; H 0.50 -2.21 -2.03; C 1.54 -0.24 -1.66; H 2.57 -0.53 -1.47; C 1.03 -0.33 2.09; H 1.84 0.29 2.48; C -0.34 -0.07 2.23; H -0.77 0.75 2.80; C -1.15 -1.24 1.71; H -1.75 -1.80 2.45; C -0.09 -1.97 0.92; H -0.28 -2.90 0.38; C 1.20 -1.46 1.25; H 2.16 -1.88 0.95; H 1.07 1.19 0.50; H -0.93 1.37 0.36; I -3.74 -0.07 -0.61; H -1.95 -0.85 1.00"}], "lowest_complexes_found": [{"what": "the products' complex", "enthalpy_over_the_free_reactants_at_298_K_kJ_mol": {"ωB97M-V": -25.0, "PW6B95-D3(BJ)": -28.2, "PBE0-D3(BJ)": -38.2, "r²SCAN-D4": -29.3, "range": "13.2 kJ/mol, 44% of their mean size", "signs": "agree"}, "entropy_at_298_K_J_mol_K": -145.9, "parting": ["W–C 2.22 Å, order 0.60; summed over that group's 5 donor atoms, 2.45", "H–I 4.48 Å, order 0.00"], "forming": ["W–I 2.79 Å, order 0.91", "H–C 1.10 Å, order 0.95"], "charge_on_the_first_reactants_atoms_e": 0.22}, {"what": "the reactants' complex", "enthalpy_over_the_free_reactants_at_298_K_kJ_mol": {"ωB97M-V": -28.6, "PW6B95-D3(BJ)": -32.5, "PBE0-D3(BJ)": -39.3, "r²SCAN-D4": -36.8, "range": "10.7 kJ/mol, 31% of their mean size", "signs": "agree"}, "entropy_at_298_K_J_mol_K": -132.5, "parting": ["W–C 2.23 Å, order 0.54; summed over that group's 5 donor atoms, 2.49", "H–I 1.66 Å, order 0.81"], "forming": ["W–I 4.22 Å, order 0.07", "H–C 2.71 Å, order 0.00"], "charge_on_the_first_reactants_atoms_e": 0.11}]}], "rates": {"°C": [100, 200, 300, 400], "log10_rate_constant_cm3_per_molecule_and_s": {"ωB97M-V": [-26.3, -23.6, -21.8, -20.5], "PW6B95-D3(BJ)": [-25.6, -22.5, -20.9, -19.7], "PBE0-D3(BJ)": [-25.0, -21.6, -20.1, -19.1], "r²SCAN-D4": [-23.8, -21.3, -19.9, -18.9], "range": [2.5, 2.3, 1.9, 1.6]}, "ωB97M-V_log10_chance_per_collision": [-16.7, -14.0, -12.2, -11.0], "ωB97M-V_limited_at_300_°C_by": "a saddle", "ωB97M-V_tunnelling_factor_at_the_highest_saddle": [1.0, 1.0, 1.0, 1.0]}, "run_times": ["search over shapes, conformers and spins, with the learned potential OrbMol-v2, 4 runs (2 to 23 atoms): 7 to 240 s each on 4 vCPUs (AMD EPYC, Intel Xeon).", "ωB97X-D3(BJ) relaxations and vibrations, and single points in four functionals, in PySCF, 2 runs (14 to 23 atoms): 904 to 2,770 s each on 8 vCPUs (AMD EPYC, Intel Xeon).", "ωB97X-D3(BJ) relaxations and vibrations, and single points in four functionals, in PySCF, 2 runs (2 to 11 atoms): 11 to 154 s each on 4 vCPUs (AMD EPYC).", "search for a reaction's path, with the learned potential OrbMol-v2, 2 runs (25 atoms): 1,501 to 2,361 s each on 16 vCPUs (AMD EPYC).", "ωB97X-D3(BJ) saddle search and vibrations, and single points in four functionals, in PySCF (25 atoms): 2,604 s on 16 vCPUs (Intel Xeon).", "ωB97X-D3(BJ) relaxation of a complex, its vibrations, and single points in four functionals, in PySCF, 2 runs (25 atoms): 2,842 to 3,087 s each on 16 vCPUs (AMD EPYC)."]}